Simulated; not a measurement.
{"series": "Pairs of In on a site of Hf with a defect on a site of Hf in monoclinic HfO2, at the charge -2", "what_changes": "the partner", "about": "These values are gathered from the members' own records, and the series may have further members that aren't given here. A pair of members is compared in the methods that have both. The methods disagree on it if two put it in opposite orders, each by more than any stated margin, and it's otherwise too close to tell if one is within that margin. Signs are counted likewise. A percentage is null where the mean size is within the margin. Agreement between methods doesn't show that they're right.", "quantities": [{"quantity": "the relaxation volume with the Fermi level tied to the valence band's edge, in Å³", "methods_and_checks": ["Plane-wave PAW DFT, from supercells' stresses, with each method on its own lattice. Against measurements, and as a share of their mean size, HSE06 missed the volumes of 12 dopants in Si, Ge, GaAs and diamond by 20% on average, the pressure shifts of 16 levels in Si, Ge, GaAs and InP by 19%, and the traceless dipoles of 6 defects in Si and diamond by 26%, with every clear sign right. Most of those levels' shifts are largely the band's own. No other host was checked, and so no oxide or nitride."], "members": [{"member": "In on a site of Hf", "note": "In the search this pair lay above its separated parts at every Fermi level, so it isn't bound, and would last only while they can't move.", "HSE06": 7.6, "DD-r²SCAN": 8.6, "r²SCAN": 8.9}, {"member": "Ti on a site of Hf", "note": "In the search this pair lay above its separated parts at every Fermi level, so it isn't bound, and would last only while they can't move.", "HSE06": 2.7, "DD-r²SCAN": 4.3, "r²SCAN": 4.1}], "agreement": {"margin": 0.7, "all methods": {"on_each_member's_sign": {"agree": 2, "disagree": 0}, "on_each_pair's_order": {"agree": 1, "disagree": 0}}, "DD-r²SCAN against HSE06": {"on_each_member's_sign": {"agree": 2, "disagree": 0}, "on_each_pair's_order": {"agree": 1, "disagree": 0}, "mean_difference": 1.3, "mean_absolute_difference_as_percent_of_the_mean_size": 25.2, "mean_absolute_difference_in_changes_between_members_as_percent_of_their_mean_size": 12.2}, "r²SCAN against HSE06": {"on_each_member's_sign": {"agree": 2, "disagree": 0}, "on_each_pair's_order": {"agree": 1, "disagree": 0}, "mean_difference": 1.35, "mean_absolute_difference_as_percent_of_the_mean_size": 26.2, "mean_absolute_difference_in_changes_between_members_as_percent_of_their_mean_size": 2.0}}}]}